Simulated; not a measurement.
{"formula": "LaInOSe2", "space_group": "Aem2", "property": "infrared spectrum", "method": {"name": "r²SCAN, from the harmonic vibrations at Γ and the Born charges", "program": "dft", "known_error": "In our tests of r²SCAN on 200 measured infrared and Raman lines of 41 crystals, half of the frequencies were within 1.6% and nine in ten within 7%, soft ones worst, but no intensity was compared with a measurement."}, "notes": ["By symmetry, the optical modes are 5A2, seen in Raman spectra alone; and 8A1 + 9B1 + 5B2, seen in both Raman and infrared spectra.", "Only a few kinds of bond are examined in naming a mode's motion, so it may also stretch others.", "The lines are at their harmonic, transverse frequencies, and a negative one is imaginary. Stability away from Γ wasn't calculated. Intensities are areas, averaged over directions and for a mole of the formula as it's written. A relative one has the largest as 100, and is null where symmetry forbids the line. Brackets give the direction of the field that is absorbed. Only the main shares of the kinetic energy are given.", "The remaining notes are on the crystal's structure and ground state.", "The gap in r²SCAN is typically 20 to 30% too narrow, by our tests."], "caution": "Some of these results are doubtful; see the notes after them.", "structure": {"cell": {"a": 13.417, "b": 5.831, "c": 5.927}, "sites": [["La", "4c", 0.0899, 0.25, 0], ["In", "4c", 0.3907, 0.25, 0.4379], ["O", "4a", 0, 0, 0.2483], ["Se", "4c", 0.2059, 0.25, 0.5009], ["Se", "4c", 0.4134, 0.25, 0.9843]], "relaxed_in": "r²SCAN", "starting_structure": "a guess, made by putting other elements into another crystal's structure, and relaxing or resizing it with learned potentials"}, "values": {"infrared_active_lines": 22, "strongest_line_cm-1": null, "as_calculated_for_the_unstable_structure": {"strongest_line_cm-1": 457, "its_intensity_km_per_mol": 866, "total_intensity_km_per_mol": 3359, "highest_polar_longitudinal_frequency_cm-1": 516, "lines": [{"frequency_cm-1": -41, "symmetry": "B2 (∥ b)", "relative_intensity": 30, "raman_active": true, "kinetic_energy": "In 71%, Se 22%", "motion": "stretches In–Se"}, {"frequency_cm-1": -28, "symmetry": "A2", "relative_intensity": null, "raman_active": true, "kinetic_energy": "In 98%", "motion": "stretches In–Se"}, {"frequency_cm-1": 33, "symmetry": "A1 (∥ c)", "relative_intensity": 0, "raman_active": true, "kinetic_energy": "In 40%, La 35%, Se 21%"}, {"frequency_cm-1": 49, "symmetry": "B1 (∥ a)", "relative_intensity": 0, "raman_active": true, "kinetic_energy": "In 84%"}, {"frequency_cm-1": 50, "symmetry": "B2 (∥ b)", "relative_intensity": 12, "raman_active": true, "kinetic_energy": "Se 61%, La 34%", "motion": "stretches In–Se"}, {"frequency_cm-1": 73, "symmetry": "B1 (∥ a)", "relative_intensity": 0, "raman_active": true, "kinetic_energy": "Se 72%, La 21%"}, {"frequency_cm-1": 79, "symmetry": "A2", "relative_intensity": null, "raman_active": true, "kinetic_energy": "Se 83%, La 17%"}, {"frequency_cm-1": 80, "symmetry": "B1 (∥ a)", "relative_intensity": 3, "raman_active": true, "kinetic_energy": "La 49%, Se 39%"}, {"frequency_cm-1": 89, "symmetry": "A1 (∥ c)", "relative_intensity": 19, "raman_active": true, "kinetic_energy": "Se 61%, La 19%, In 18%"}, {"frequency_cm-1": 98, "symmetry": "A1 (∥ c)", "relative_intensity": 0, "raman_active": true, "kinetic_energy": "Se 55%, In 40%"}, {"frequency_cm-1": 107, "symmetry": "B2 (∥ b)", "relative_intensity": 2, "raman_active": true, "kinetic_energy": "Se 80%, La 19%"}, {"frequency_cm-1": 122, "symmetry": "B1 (∥ a)", "relative_intensity": 0, "raman_active": true, "kinetic_energy": "La 86%"}, {"frequency_cm-1": 123, "symmetry": "A1 (∥ c)", "relative_intensity": 12, "raman_active": true, "kinetic_energy": "Se 72%, In 26%", "motion": "stretches In–Se"}, {"frequency_cm-1": 129, "symmetry": "A2", "relative_intensity": null, "raman_active": true, "kinetic_energy": "La 73%, Se 27%"}, {"frequency_cm-1": 138, "symmetry": "A2", "relative_intensity": null, "raman_active": true, "kinetic_energy": "Se 89%", "motion": "stretches In–Se"}, {"frequency_cm-1": 164, "symmetry": "B1 (∥ a)", "relative_intensity": 0, "raman_active": true, "kinetic_energy": "Se 86%", "motion": "stretches In–Se"}, {"frequency_cm-1": 170, "symmetry": "A1 (∥ c)", "relative_intensity": 2, "raman_active": true, "kinetic_energy": "Se 86%", "motion": "stretches In–Se"}, {"frequency_cm-1": 183, "symmetry": "B1 (∥ a)", "relative_intensity": 0, "raman_active": true, "kinetic_energy": "Se 88%", "motion": "stretches In–Se"}, {"frequency_cm-1": 184, "symmetry": "A1 (∥ c)", "relative_intensity": 0, "raman_active": true, "kinetic_energy": "La 86%"}, {"frequency_cm-1": 239, "symmetry": "B1 (∥ a)", "relative_intensity": 35, "raman_active": true, "kinetic_energy": "In 50%, Se 46%", "motion": "stretches In–Se"}, {"frequency_cm-1": 263, "symmetry": "A1 (∥ c)", "relative_intensity": 0, "raman_active": true, "kinetic_energy": "Se 56%, In 43%", "motion": "stretches In–Se"}, {"frequency_cm-1": 275, "symmetry": "B2 (∥ b)", "relative_intensity": 81, "raman_active": true, "kinetic_energy": "O 91%", "motion": "stretches La–O"}, {"frequency_cm-1": 279, "symmetry": "A1 (∥ c)", "relative_intensity": 86, "raman_active": true, "kinetic_energy": "O 91%", "motion": "stretches La–O"}, {"frequency_cm-1": 302, "symmetry": "B2 (∥ b)", "relative_intensity": 3, "raman_active": true, "kinetic_energy": "O 100%", "motion": "stretches La–O"}, {"frequency_cm-1": 395, "symmetry": "A2", "relative_intensity": null, "raman_active": true, "kinetic_energy": "O 100%", "motion": "stretches La–O"}, {"frequency_cm-1": 414, "symmetry": "B1 (∥ a)", "relative_intensity": 0, "raman_active": true, "kinetic_energy": "O 100%", "motion": "stretches La–O"}, {"frequency_cm-1": 457, "symmetry": "B1 (∥ a)", "relative_intensity": 100, "raman_active": true, "kinetic_energy": "O 89%", "motion": "stretches La–O"}]}}, "ground_state": {"method": "r²SCAN", "program": "dft", "energy_above_hull_meV_per_atom": 0, "magnetic_order": "none"}, "notes_on_the_results": {"notes": ["The second strongest line, at 279 cm⁻¹, is 86% as strong as the strongest, so a small error could make them change places. No line or strength counts as a value, since the structure is unstable.", "The Born charges, as means over directions and each element's atoms, are 4.69 for La, 3.46 for In, −3.39 for O and −2.38 for Se. A line's dipole needn't follow from the mean Born charges, since their principal values run from 2.52 to 4.20 for In and from −3.48 to −1.40 for Se.", "An imaginary frequency means that in r²SCAN the crystal would distort along that vibration. Moving the atoms along the vibration at 41i cm⁻¹ would lower the space group to Pc."]}, "run_times": {"this_property": ["r²SCAN DFPT Γ-point phonons, permittivity and Born charges with their ground state (10 atoms, 120 k-points, further k-points of its own for the field's response): 82 s on 16 vCPUs (AMD EPYC)."]}}